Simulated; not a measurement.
{"formula": "AuScS2", "space_group": "R3m", "property": "Raman spectrum", "method": {"name": "harmonic modes at Γ, from force constants, Born charges and Raman tensors by perturbation theory in r²SCAN, with Placzek's formula for a powder's areas at 532 nm and 300 K, off resonance", "program": "The DFT code, with our own scripts for the modes, their symmetries and their areas", "known_error": "In our tests on 40 insulators, half of 110 measured Raman lines were met within 1.4%, and nine in ten within 7%; none of those crystals had an imaginary mode at Γ."}, "notes": ["Strongest means of largest area. Widths aren't calculated, and a narrow line may stand taller.", "A mode whose frequency is imaginary or zero has no Raman strength.", "Only a few kinds of bond are examined in naming a mode's motion, so it may also stretch others.", "A negative frequency is an imaginary one.", "Stability away from Γ wasn't calculated.", "The values leave out spin–orbit coupling."], "caution": "Some of these results are doubtful; see the notes after them.", "values": {"lines_allowed_by_symmetry": 6, "strongest_line_cm-1": null, "strongest_line_percent_of_area": null, "strongest_line_efficiency_1e-9_per_cm_per_sr": null, "total_efficiency_1e-9_per_cm_per_sr": null, "lines": [{"frequency_cm-1": -78, "symmetry": "E", "area_percent_of_strongest": null, "kinetic_energy_and_motion": "S 44%, Au 35%, Sc 20%"}, {"frequency_cm-1": 162, "symmetry": "A1", "area_percent_of_strongest": null, "kinetic_energy_and_motion": "S 38%, Au 33%, Sc 28%; stretches Au–S"}, {"frequency_cm-1": 188, "symmetry": "E", "area_percent_of_strongest": null, "kinetic_energy_and_motion": "S 76%, Sc 24%"}, {"frequency_cm-1": 238, "symmetry": "E", "area_percent_of_strongest": null, "kinetic_energy_and_motion": "S 59%, Sc 41%"}, {"frequency_cm-1": 301, "symmetry": "A1", "area_percent_of_strongest": null, "kinetic_energy_and_motion": "S 60%, Sc 39%"}, {"frequency_cm-1": 394, "symmetry": "A1", "area_percent_of_strongest": null, "kinetic_energy_and_motion": "S 80%, Sc 18%; stretches Au–S"}], "optical_modes_by_where_symmetry_allows_them": {"Raman and infrared": "3A1 + 3E"}, "mean_electronic_permittivity": 9.89}, "structure": {"cell": {"a": 3.737, "c": 20.407}, "sites": [["Au", "3a", 0, 0, 0], ["Sc", "3a", 0, 0, 0.1524], ["S", "3a", 0, 0, 0.4129], ["S", "3a", 0, 0, 0.886]], "relaxed_in": "r²SCAN", "starting_structure": "a guess, made by putting other elements into another crystal's structure, and relaxing or resizing it with learned potentials"}, "ground_state": {"method": "r²SCAN", "program": "dft", "energy_above_hull_meV_per_atom": 162, "magnetic_order": "none"}, "notes_on_the_results": {"notes": ["By the unsettled areas, the line of largest area above 50 cm⁻¹, at 188 cm⁻¹ and of symmetry E, has an efficiency of 2100 × 10⁻⁹ per cm and steradian, and 42% of the area of all the transverse lines above 50 cm⁻¹. Together, they have 4961 × 10⁻⁹ per cm and steradian.", "The line at 238 cm⁻¹ is 75% as strong as the strongest, so the calculation's error could make them change places.", "No strongest line or area counts as a value, since the structure is unstable as calculated.", "For the three strongest lines by the unsettled areas, the sites with at least 15% of the kinetic energy are: S1 (63%) and Sc (24%) in the E line at 188 cm⁻¹; S2 (59%) and Sc (41%) in the E line at 238 cm⁻¹; S1 (33%), Au (33%) and Sc (28%) in the A1 line at 162 cm⁻¹. An element's sites are numbered in the structure's order.", "With a least direct gap of only 1.70 eV in r²SCAN, the Raman strengths are rough, and in our test a gap of 1.2 eV gave ZnO the wrong strongest line. They grow fast as a gap narrows, so any error in the gap shows in them, and a laser of 2.33 eV that is near the real gap, or above it, gives other strengths, by resonance.", "An imaginary frequency means that in r²SCAN the crystal would distort along that vibration. Moving the atoms along the vibration at 78i cm⁻¹ would lower the space group to Cm, or further, depending on how its components are combined.", "Polar modes are given at their transverse frequencies, with only the Raman area that is scattered within about 15 cm⁻¹ of those. Their longitudinal and oblique waves scatter at other frequencies, up to 412 cm⁻¹, and are left out of the lines, the total and the shares.", "The remaining notes are on the crystal's structure and ground state.", "Learned potentials relaxed some other structures of this formula and put them higher, and DFT didn't calculate them, so one may still be lower.", "At its size, the gap in r²SCAN is typically 20 to 40% too narrow, by our tests, and can be under half the real one."]}, "run_times": {"this_property": ["r²SCAN DFPT Γ-point phonons, permittivity and Born charges with their ground state (4 atoms, 196 k-points, further k-points of its own for the field's response): 56 s on 4 vCPUs (Intel Xeon).", "r²SCAN DFPT Raman tensors and χ⁽²⁾ with their ground state (4 atoms, 6×6×6 k-mesh, 11×11×11 k-mesh for the density and further k-points of its own for the field's response): 79 s on 16 vCPUs (Intel Xeon).", "Together these used 25 vCPU-minutes."]}}